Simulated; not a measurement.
{"material": "P6₃mc InN(10-10) on R-3 CaPdF₆(01-12)", "family": "junctions of semiconductors and insulators", "design": {"substrate": "CaPdF6", "film": "InN", "fit": 1}, "method": "One abrupt interface between two stoichiometric slabs in vacuum, at 0 K, with the film strained to the substrate. Indices are on the axes of each space group's standard setting. Each crystal was relaxed beforehand in r²SCAN+rVV10 in VASP. The learned potential PET-MAD ranked its faces and endings, and with D3 chose the arrangement, and but for magnetic metals and some other magnets set the film's thinning and inner displacements and each slab's far face, which DFT holds as they are. r²SCAN+rVV10 in our DFT code (PAW, 480 eV, dipole correction) relaxed up to 6 Å on each side of the interface, and the same atoms of each slab alone, for up to three pairs of endings. The values are those of the pair with the highest work of separation less the cost of its two cuts, which is the potential's less what the bare slabs gain in DFT. Band edges are those of the unstrained bulk crystals in HSE06, plus any spin–orbit shift from r²SCAN in VASP, lined up by the atoms' potentials in each slab's middle, and followed to the interface along any field there.", "check_against_measurements": {"summary": "The valence offsets were compared with published measurements on 103 pairs, whatever face was measured, and the conduction offsets on 40, many of them derived from measured gaps. They were 0.91 and 0.93 eV off (root mean square). Half of the valence offsets were within 0.38 eV, but 19 missed by over 1 eV, and the worst by 3.9 eV. Sorted afterwards, those with a face that is said to be made neutral by a partly filled plane, or with a warning of a field, did no better than predicting no change, and those with a gap of over 6 eV were about 1.2 eV off. The work and the dipole are unchecked. About a fifth of the library was added after this comparison: most of its magnets, ordered alloys and semimetals, every crystal of over 24 atoms, and those with Pr, Nd or a noble gas.", "properties": {"valence offset": {"bar": "missed, with a mean error in a change of 0.92 eV, against a bar of 0.35 and 1.76 for predicting no change", "least_change_taken_as_resolved": "0.95 eV"}, "conduction offset": {"bar": "missed, with a mean error in a change of 0.70 eV, against a bar of 0.35 and 1.42 for predicting no change", "least_change_taken_as_resolved": "0.95 eV"}}}, "known_limit": "Our DFT code often warns that a k-mesh, which is shifted off Γ, lacks the crystal's symmetry. For 107 bulk crystals with that warning, the HSE06 gaps were within 0.1 eV of VASP's. Its effect on the slabs is untested.", "warnings": ["Nothing tests how far the two crystals would react in time, or whether this interface could be grown. Other faces, endings or oxygen contents can give very different values."], "caution": "Some of these results are doubtful; see the notes after them.", "substrate": {"formula": "CaPdF6", "space_group": "R-3", "lattice_lengths_A": [5.058, 5.058, 14.7], "face": "(01-12)", "cells_in_the_ending": 1, "outer_planes_before_relaxing": "F, F₂ at 1.0 Å, CaPd at 1.7 Å, F₂ at 2.3 Å", "on_the_relaxed_bare_face": "each element's outermost atom lies at a depth of 0.0 Å for F, 1.3 Å for Pd and 1.4 Å for Ca", "hse06_gap_eV": 4.43, "r2scan_rvv10_gap_without_spin_orbit_coupling_eV": 2.65, "spin_orbit_coupling_included": true, "bare_ionisation_energy_eV": 10.04, "bare_electron_affinity_eV": 5.6}, "film": {"formula": "InN", "space_group": "P6_3mc", "lattice_lengths_A": [3.54, 3.54, 5.723], "face": "(10-10)", "cells_in_the_ending": 1, "outer_planes_before_relaxing": "InN, InN at 1.0 Å", "on_the_relaxed_bare_face": "each element's outermost atom lies at a depth of 0.0 Å for N and 0.3 Å for In", "note": "The lattice lengths are the unstrained crystal's, and the bare levels the strained film's.", "hse06_gap_eV": 0.68, "r2scan_rvv10_gap_without_spin_orbit_coupling_eV": 0.04, "spin_orbit_coupling_included": true, "bare_ionisation_energy_eV": 5.99, "bare_electron_affinity_eV": 5.3}, "fit": "3 cells of InN(10-10) on 2 of CaPdF₆(01-12), with [0001] along [01-1-1], in 57.7 Å² and 176 atoms; the film is strained by −0.3% and −4.8% in the plane and +2.5% along its normal", "values": {"valence_offset_eV": 2.94, "conduction_offset_eV": -0.81, "work_of_separation_J_per_m2": 1.11, "shortest_distance_across_A": 2.14, "interface_dipole_eV": -1.11, "alignment": "straddling (type I), with the lower conduction edge in InN and the higher valence edge in InN"}, "standard_errors": {}, "definitions": {"valence_offset_eV": "The film's valence edge less the substrate's.", "conduction_offset_eV": "The film's conduction edge less the substrate's.", "work_of_separation_J_per_m2": "The energy to part the interface into two relaxed slabs, with the film still strained.", "shortest_distance_across_A": "The shortest distance between an atom of the substrate and one of the film.", "interface_dipole_eV": "How far joining raises the film's levels against the substrate's, from where a common vacuum level puts them."}, "search": ["the learned potential PET-MAD, with D3's dispersion, relaxed 32 placings, and has a work of separation of 1.25 J/m² for this one", "CaPdF₆ ends, before relaxing and in one cell of its face, in F, F₂ at 1.0 Å, CaPd at 1.7 Å, F₂ at 2.3 Å", "InN ends, before relaxing and in one cell of its face, in InN, InN at 1.0 Å"], "other_endings": [], "bonding": "shortest distance across 2.14 Å (In–F, the film's atom first); contacts within 1.17 times their covalent radii and 0.7 Å of both atoms' shortest: In–F 5.2 per nm² at 2.14–2.28 Å, N–Ca 3.5 per nm² at 2.62–2.69 Å", "structure": {"cell_A": [[0.0, 5.704, 0.0], [-10.116, 0.0, 0.0], [0.0, 0.0, 56.0]], "symbols": "F F F Ca Pd F F F F F F Ca Pd F F F F F F Ca Pd F F F F F F Ca Pd F F F F F F Ca Pd F F F F F F Ca Pd F F F F F F Ca Pd F F F F F F Ca Pd F F F F F F Ca Pd F F F F F F Ca Pd F F F In N In N In N In N In N In N In N In N In N In N In N In N In N In N In N In N In N In N In N In N In N In N In N In N In N In N In N In N In N In N In N In N In N In N In N In N In N In N In N In N In N In N In N In N In N In N In N In N", "substrate_atoms": 80, "positions_from_the_learned_potential_A": [[-1.62, 5.68, 6.62], [-4.02, 0.58, 7.64], [-3.2, 3.66, 7.61], [-4.96, 2.44, 8.38], [-2.48, 5.33, 8.25], [-1.78, 1.29, 8.89], [-0.94, 4.36, 8.86], [-3.33, 4.96, 9.97], [-4.17, 2.14, 10.41], [-1.53, 2.76, 11.4], [-0.69, 0.16, 11.45], [-2.53, 4.68, 12.08], [-5.06, 1.83, 12.08], [-4.37, 3.51, 12.69], [-3.51, 0.91, 12.74], [-0.86, 1.52, 13.76], [-1.67, 4.38, 14.15], [-4.07, 4.99, 15.18], [-3.22, 2.39, 15.23], [-5.06, 1.22, 15.84], [-2.53, 4.07, 15.84], [-1.84, 0.04, 16.45], [-0.99, 3.15, 16.5], [-3.38, 3.76, 17.52], [-4.2, 0.92, 17.92], [-1.54, 1.53, 18.94], [-0.69, 4.64, 18.99], [-2.52, 3.46, 19.52], [-5.05, 0.61, 19.6], [-4.35, 2.29, 20.2], [-3.5, 5.38, 20.23], [-0.76, 0.29, 21.36], [-1.64, 3.12, 21.67], [-4.11, 3.9, 22.59], [-3.44, 1.18, 22.6], [-5.22, 0.05, 23.39], [-2.67, 2.82, 23.23], [-1.89, 4.39, 24.05], [-1.28, 1.75, 24.18], [-3.75, 2.51, 24.86], [-6.68, 5.68, 6.62], [-9.08, 0.58, 7.64], [-8.26, 3.66, 7.61], [-10.02, 2.44, 8.38], [-7.54, 5.33, 8.25], [-6.84, 1.29, 8.89], [-6.0, 4.36, 8.86], [-8.38, 4.96, 9.97], [-9.23, 2.14, 10.41], [-6.59, 2.76, 11.4], [-5.75, 0.16, 11.45], [-7.59, 4.68, 12.08], [0.0, 1.83, 12.08], [-9.43, 3.51, 12.69], [-8.57, 0.91, 12.74], [-5.91, 1.52, 13.76], [-6.73, 4.38, 14.15], [-9.13, 4.99, 15.18], [-8.28, 2.39, 15.23], [0.0, 1.22, 15.84], [-7.59, 4.07, 15.84], [-6.9, 0.04, 16.45], [-6.04, 3.15, 16.5], [-8.44, 3.76, 17.52], [-9.26, 0.92, 17.92], [-6.6, 1.53, 18.94], [-5.75, 4.64, 18.99], [-7.58, 3.46, 19.52], [-10.1, 0.61, 19.6], [-9.39, 2.29, 20.19], [-8.51, 5.41, 20.2], [-5.9, 0.27, 21.31], [-6.66, 2.98, 21.66], [-9.17, 3.88, 22.24], [-8.48, 1.23, 22.77], [-0.01, 5.57, 23.44], [-7.79, 2.97, 23.17], [-7.16, 4.7, 23.73], [-6.34, 2.06, 24.24], [-9.08, 3.13, 24.67], [-2.28, 4.75, 49.03], [-2.27, 2.76, 49.38], [-0.59, 2.11, 48.32], [-0.59, 5.68, 48.2], [-3.96, 4.94, 46.12], [-3.96, 2.8, 46.22], [-2.27, 2.13, 45.1], [-2.28, 5.68, 45.07], [-2.27, 4.97, 43.05], [-2.27, 2.82, 43.06], [-0.59, 2.11, 41.95], [-0.59, 5.67, 41.93], [-3.96, 4.97, 39.9], [-3.96, 2.82, 39.92], [-2.27, 2.11, 38.8], [-2.27, 5.67, 38.79], [-2.27, 4.97, 36.76], [-2.27, 2.82, 36.77], [-0.59, 2.11, 35.66], [-0.59, 5.67, 35.65], [-3.96, 4.97, 33.62], [-3.96, 2.82, 33.63], [-2.27, 2.11, 32.52], [-2.27, 5.67, 32.5], [-2.27, 4.98, 30.46], [-2.27, 2.83, 30.52], [-0.59, 2.12, 29.44], [-0.57, 5.68, 29.4], [-4.01, 4.98, 27.33], [-3.99, 2.85, 27.47], [-2.28, 2.06, 26.47], [-2.28, 0.01, 26.48], [-5.65, 4.75, 49.03], [-5.65, 2.76, 49.38], [-3.96, 2.11, 48.32], [-3.96, 5.68, 48.2], [-7.33, 4.94, 46.12], [-7.33, 2.8, 46.22], [-5.65, 2.13, 45.1], [-5.65, 5.68, 45.07], [-5.65, 4.97, 43.05], [-5.65, 2.82, 43.06], [-3.96, 2.11, 41.95], [-3.96, 5.67, 41.93], [-7.33, 4.97, 39.9], [-7.33, 2.82, 39.92], [-5.65, 2.11, 38.8], [-5.65, 5.67, 38.79], [-5.65, 4.97, 36.76], [-5.65, 2.82, 36.77], [-3.96, 2.11, 35.66], [-3.96, 5.67, 35.65], [-7.33, 4.97, 33.62], [-7.33, 2.82, 33.63], [-5.65, 2.11, 32.52], [-5.65, 5.67, 32.5], [-5.69, 4.98, 30.44], [-5.67, 2.83, 30.52], [-3.98, 2.11, 29.46], [-3.98, 5.67, 29.4], [-7.33, 5.0, 27.06], [-7.3, 2.87, 27.34], [-5.61, 2.02, 26.38], [-5.57, 5.66, 26.08], [-9.02, 4.75, 49.03], [-9.02, 2.76, 49.38], [-7.33, 2.11, 48.32], [-7.33, 5.68, 48.2], [-0.59, 4.94, 46.12], [-0.59, 2.8, 46.22], [-9.02, 2.13, 45.1], [-9.02, 5.68, 45.07], [-9.02, 4.97, 43.05], [-9.02, 2.82, 43.06], [-7.33, 2.11, 41.95], [-7.33, 5.67, 41.93], [-0.59, 4.97, 39.9], [-0.59, 2.82, 39.92], [-9.02, 2.11, 38.8], [-9.02, 5.67, 38.79], [-9.02, 4.97, 36.76], [-9.02, 2.82, 36.77], [-7.33, 2.11, 35.66], [-7.33, 5.67, 35.65], [-0.59, 4.97, 33.62], [-0.59, 2.82, 33.63], [-9.02, 2.11, 32.52], [-9.02, 5.67, 32.5], [-8.97, 4.99, 30.44], [-8.99, 2.83, 30.5], [-7.32, 2.12, 29.37], [-7.33, 5.67, 29.24], [-0.54, 5.0, 27.33], [-0.58, 2.87, 27.42], [-9.03, 2.02, 26.47], [-9.09, 5.7, 26.09]], "relaxed_positions_A": [[-1.62, 5.68, 6.62], [-4.02, 0.58, 7.64], [-3.2, 3.66, 7.61], [-4.96, 2.44, 8.38], [-2.48, 5.33, 8.25], [-1.78, 1.29, 8.89], [-0.94, 4.36, 8.86], [-3.33, 4.96, 9.97], [-4.17, 2.14, 10.41], [-1.53, 2.76, 11.4], [-0.69, 0.16, 11.45], [-2.53, 4.68, 12.08], [-5.06, 1.83, 12.08], [-4.37, 3.51, 12.69], [-3.51, 0.91, 12.74], [-0.86, 1.52, 13.76], [-1.67, 4.38, 14.15], [-4.07, 4.99, 15.18], [-3.22, 2.39, 15.23], [-5.06, 1.22, 15.84], [-2.53, 4.07, 15.84], [-1.84, 0.04, 16.45], [-0.99, 3.15, 16.5], [-3.38, 3.76, 17.52], [-4.2, 0.92, 17.92], [-1.54, 1.53, 18.94], [-0.69, 4.64, 18.99], [-2.52, 3.46, 19.56], [-5.05, 0.61, 19.6], [-4.36, 2.29, 20.18], [-3.49, 5.4, 20.2], [-0.78, 0.3, 21.34], [-1.65, 3.12, 21.64], [-4.13, 3.93, 22.53], [-3.47, 1.17, 22.58], [-5.2, 0.03, 23.44], [-2.69, 2.84, 23.2], [-1.93, 4.43, 24.05], [-1.3, 1.78, 24.15], [-3.78, 2.57, 24.8], [-6.68, 5.68, 6.62], [-9.08, 0.58, 7.64], [-8.26, 3.66, 7.61], [-10.02, 2.44, 8.38], [-7.54, 5.33, 8.25], [-6.84, 1.29, 8.89], [-6.0, 4.36, 8.86], [-8.38, 4.96, 9.97], [-9.23, 2.14, 10.41], [-6.59, 2.76, 11.4], [-5.75, 0.16, 11.45], [-7.59, 4.68, 12.08], [0.0, 1.83, 12.08], [-9.43, 3.51, 12.69], [-8.57, 0.91, 12.74], [-5.91, 1.52, 13.76], [-6.73, 4.38, 14.15], [-9.13, 4.99, 15.18], [-8.28, 2.39, 15.23], [0.0, 1.22, 15.84], [-7.59, 4.07, 15.84], [-6.9, 0.04, 16.45], [-6.04, 3.15, 16.5], [-8.44, 3.76, 17.52], [-9.26, 0.92, 17.92], [-6.6, 1.53, 18.94], [-5.75, 4.64, 18.99], [-7.59, 3.47, 19.57], [-10.11, 0.61, 19.6], [-9.41, 2.29, 20.18], [-8.51, 5.44, 20.17], [-5.9, 0.26, 21.29], [-6.68, 2.96, 21.62], [-9.22, 3.95, 22.2], [-8.55, 1.26, 22.73], [-0.0, 5.56, 23.53], [-7.84, 2.98, 23.15], [-7.15, 4.69, 23.68], [-6.39, 2.03, 24.21], [-9.12, 3.17, 24.63], [-2.27, 4.76, 48.99], [-2.27, 2.77, 49.34], [-0.58, 2.12, 48.28], [-0.59, 5.69, 48.16], [-3.96, 4.96, 46.09], [-3.96, 2.82, 46.18], [-2.27, 2.14, 45.06], [-2.27, 5.69, 45.03], [-2.27, 4.98, 43.01], [-2.27, 2.83, 43.02], [-0.58, 2.13, 41.91], [-0.58, 5.68, 41.89], [-3.96, 4.98, 39.86], [-3.96, 2.83, 39.88], [-2.27, 2.13, 38.77], [-2.27, 5.68, 38.75], [-2.27, 4.98, 36.72], [-2.27, 2.83, 36.74], [-0.58, 2.13, 35.62], [-0.58, 5.68, 35.61], [-3.96, 4.98, 33.58], [-3.96, 2.83, 33.59], [-2.27, 2.13, 32.48], [-2.27, 5.68, 32.46], [-2.27, 4.99, 30.43], [-2.27, 2.85, 30.48], [-0.58, 2.13, 29.4], [-0.57, 5.69, 29.35], [-3.99, 4.97, 27.28], [-3.98, 2.85, 27.43], [-2.27, 2.05, 26.42], [-2.27, 0.0, 26.36], [-5.64, 4.76, 48.99], [-5.64, 2.77, 49.34], [-3.96, 2.12, 48.28], [-3.96, 5.69, 48.16], [-7.33, 4.96, 46.09], [-7.33, 2.82, 46.18], [-5.64, 2.14, 45.06], [-5.64, 5.69, 45.03], [-5.64, 4.98, 43.01], [-5.64, 2.83, 43.02], [-3.96, 2.13, 41.91], [-3.96, 5.68, 41.89], [-7.33, 4.98, 39.86], [-7.33, 2.83, 39.88], [-5.64, 2.13, 38.77], [-5.64, 5.68, 38.75], [-5.64, 4.98, 36.72], [-5.64, 2.83, 36.74], [-3.96, 2.13, 35.62], [-3.96, 5.68, 35.61], [-7.33, 4.98, 33.58], [-7.33, 2.83, 33.59], [-5.64, 2.13, 32.48], [-5.64, 5.68, 32.46], [-5.68, 4.99, 30.41], [-5.67, 2.85, 30.47], [-3.97, 2.11, 29.42], [-3.97, 5.68, 29.35], [-7.33, 5.01, 27.03], [-7.3, 2.88, 27.29], [-5.61, 2.02, 26.35], [-5.56, 5.66, 26.03], [-9.02, 4.76, 48.99], [-9.01, 2.77, 49.34], [-7.33, 2.12, 48.28], [-7.33, 5.69, 48.16], [-0.58, 4.96, 46.09], [-0.58, 2.82, 46.18], [-9.01, 2.14, 45.06], [-9.02, 5.69, 45.03], [-9.01, 4.98, 43.01], [-9.01, 2.83, 43.02], [-7.33, 2.13, 41.91], [-7.33, 5.68, 41.89], [-0.58, 4.98, 39.86], [-0.58, 2.83, 39.88], [-9.01, 2.13, 38.77], [-9.01, 5.68, 38.75], [-9.01, 4.98, 36.72], [-9.01, 2.83, 36.74], [-7.33, 2.13, 35.62], [-7.33, 5.68, 35.61], [-0.58, 4.98, 33.58], [-0.58, 2.83, 33.59], [-9.01, 2.13, 32.48], [-9.01, 5.68, 32.46], [-8.97, 5.0, 30.41], [-8.99, 2.84, 30.46], [-7.32, 2.13, 29.33], [-7.33, 5.68, 29.2], [-0.54, 5.01, 27.28], [-0.58, 2.88, 27.38], [-9.02, 2.02, 26.43], [-9.09, 5.7, 26.02]], "largest_force_eV_per_A": 0.067}, "notes_on_the_results": {"warnings": ["Alone, the slab of CaPdF₆ carries a field, by which its bare levels were moved 0.13 eV.", "The slab of InN carries a field, by which its levels are put 0.17 eV higher at the interface than in its middle. The values are less sure for that.", "r²SCAN all but closes InN's gap, so its edges are less sure.", "The joined cell has next to no gap in r²SCAN, so the offsets depend on how the states there are filled.", "Alone, the slab of CaPdF₆ has rearranged, moving an atom of F by 1.4 Å, much as in the joined cell. Its bare levels are that slab's, and the work is measured against it."]}, "run_times": ["structure search with the learned potential PET-MAD and D3 (176 atoms): 329 s on 16 vCPUs (AMD EPYC).", "r²SCAN+rVV10 potentials and edges of a bulk crystal in our DFT code, 2 runs (4 to 8 atoms): 4 to 11 s each on 16 vCPUs (AMD EPYC, Intel Xeon).", "HSE06 band edges of a bulk crystal in our DFT code, 2 runs (4 to 8 atoms): 6 to 24 s each on 16 vCPUs (AMD EPYC).", "r²SCAN+rVV10 relaxation of a slab in our DFT code, 3 runs (80 to 176 atoms): 83 to 2,151 s each on 16 vCPUs (Intel Xeon).", "r²SCAN+rVV10 single point of a slab in our DFT code, 3 runs (80 to 176 atoms): 55 to 182 s each on 16 vCPUs (Intel Xeon)."]}